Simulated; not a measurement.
{"property": "segregation of a dopant, solute or vacancy to a planar fault", "host": "SiC", "host_structure": "zinc-blende", "fault": "antiphase boundary on (1 1 0)", "guest": "B on a site of Si, at a charge of −1", "series": ["Guests on sites of Si at the antiphase boundary on (1 1 0) in zinc-blende SiC"], "definition": "A segregation energy is that of the cell with the guest at a site, less that with it at the reference, 8.5 Å from the fault's middle. A negative one means that the fault binds the guest. The two elements change places across the boundary, so that as built like atoms bond, as many of each. As the clean fault relaxed, its two sides moved 0.4 Å sideways from the ideal structure's. The cell has a uniform background of opposite charge, and no free carriers. The record is for this charge alone, which needn't be the stable one.", "method": "r²SCAN, with plane waves and PAW, in a fixed periodic cell of 352 sites, in which the faults lie 17 Å apart and the guest 10.7 Å from its images. The learned potential PET-MAD, which knows no charge, relaxed 23 starts, with the guest or its neighbours pushed off each site. r²SCAN relaxed every atom, from each ideal site, shaken and without symmetry. The plane waves faded out smoothly about a cutoff of 390 eV, with Gaussian smearing of 0.01 eV, and energies are taken to zero width. The k-mesh was 2×2×1, shifted off Γ. The DFT code's search for lower electronic states ran on each final structure, and included magnetic ones. HSE06 and PBEsol repeated the main sites as single points on r²SCAN's structures, at 390 and 390 eV. The structures were scaled by 1.000 for PBEsol, which brings the pure host to that functional's own volume. There is no spin–orbit coupling, and no vibration or temperature. Neighbours are listed out to 2.30 Å, or to 1.22 times the nearest one's distance if that is more.", "known_errors": "No segregation energy has been checked against a measurement. Wider or longer cells moved ten guests' energies by 0.003 eV (3%) on average, and at most by 0.019. A search with about three times the starts, and harder shakes, changed one of 32 cases drawn at random by over 0.01 eV: an interstitial H, by 0.08. None of those guests had a lone pair.", "doubts": ["Some of these results are doubtful; see the notes after them."], "segregation_energy_on_the_site_nearest_the_fault's_middle_eV": {"r2SCAN": -0.657, "HSE06": -0.649, "PBEsol": -0.617}, "agreement": "The methods agree on the sign. They span 0.04, or 6% of their mean size.", "sites": [{"height_ang": -0.87, "segregation_energy_eV": {"r2SCAN": -0.657, "HSE06": -0.649, "PBEsol": -0.617}, "r2SCAN": {"without_the_guest": {"neighbours_ang": "1 C at 1.869, 2 C at 1.894, 1 Si at 2.290"}, "neighbours_ang": "1 C at 1.740, 2 C at 1.753, 1 Si at 2.094", "move_off_the_site_ang": 0.0, "gap_on_a_mesh_that_misses_the_band_edges_eV": 0.78}}, {"height_ang": -2.32, "segregation_energy_eV": {"r2SCAN": 0.041, "HSE06": 0.049, "PBEsol": 0.042}, "r2SCAN": {"without_the_guest": {"neighbours_ang": "2 C at 1.884, 1 C at 1.900, 1 C at 1.925"}, "neighbours_ang": "2 C at 1.757, 2 C at 1.792", "move_off_the_site_ang": 0.01, "gap_on_a_mesh_that_misses_the_band_edges_eV": 0.94}}, {"height_ang": -3.91, "segregation_energy_eV": {"r2SCAN": -0.114}, "r2SCAN": {"without_the_guest": {"neighbours_ang": "1 C at 1.866, 1 C at 1.881, 2 C at 1.886"}, "neighbours_ang": "1 C at 1.726, 1 C at 1.757, 2 C at 1.773", "move_off_the_site_ang": 0.01, "gap_on_a_mesh_that_misses_the_band_edges_eV": 1.01}}, {"height_ang": -5.43, "segregation_energy_eV": {"r2SCAN": 0.017}, "r2SCAN": {"without_the_guest": {"neighbours_ang": "2 C at 1.886, 1 C at 1.891, 1 C at 1.899"}, "neighbours_ang": "2 C at 1.766, 1 C at 1.773, 1 C at 1.787", "move_off_the_site_ang": 0.01, "gap_on_a_mesh_that_misses_the_band_edges_eV": 1.08}}, {"height_ang": -6.98, "segregation_energy_eV": {"r2SCAN": -0.039}, "r2SCAN": {"without_the_guest": {"neighbours_ang": "2 C at 1.882, 2 C at 1.887"}, "neighbours_ang": "1 C at 1.758, 1 C at 1.763, 2 C at 1.771", "move_off_the_site_ang": 0.0, "gap_on_a_mesh_that_misses_the_band_edges_eV": 1.15}}, {"height_ang": 8.52, "role": "the reference", "stands_at_eV": 0.0, "r2SCAN": {"without_the_guest": {"neighbours_ang": "4 C at 1.888"}, "neighbours_ang": "2 C at 1.768, 2 C at 1.773", "move_off_the_site_ang": 0.0, "gap_on_a_mesh_that_misses_the_band_edges_eV": 1.21}}], "clean_fault_r2SCAN": {"energy_mJ_per_m2": 2265, "expansion_along_the_normal_ang": 0.091, "volume_for_each_site_ang3": 10.39}, "perfect_crystal_r2SCAN": {"space_group": "F-43m (216)", "unstrained_cell_to_which_the_indices_refer": {"a_ang": 4.356, "b_ang": 4.356, "c_ang": 4.356, "alpha": 90.0, "beta": 90.0, "gamma": 90.0}, "bulk_modulus_at_fixed_shape_and_sites_GPa": 227, "unstrained_gap_eV": 1.72}, "structures_r2SCAN": {"about": "The atoms are those nearest the guest, in Å from it, with z along the fault's normal.", "cell_ang": [[6.161, -8.713, 0.0], [6.161, 8.713, 0.0], [0.0, 0.0, 34.066]], "at_a_height_of_-0.87_ang": ["B 0.000 0.000 0.000", "C 0.000 -1.013 -1.414", "C -1.431 1.005 0.126", "C 1.431 1.005 0.126", "Si 0.000 -1.358 1.594", "C -1.529 1.754 1.591", "C 1.529 1.754 1.591", "Si -1.513 -2.128 -1.428", "Si 1.513 -2.128 -1.428", "Si 0.000 0.003 -2.977", "Si -1.515 2.152 -1.419", "Si 1.515 2.152 -1.419", "Si 3.033 0.002 -0.004", "Si -3.034 0.002 -0.004", "C 0.000 -0.394 3.230", "Si 0.000 2.850 1.727", "C -1.522 -2.544 1.593", "C 1.521 -2.544 1.593"], "at_the_reference": ["B 0.000 0.000 0.000", "C 1.445 -1.018 0.000", "C -1.445 -1.018 0.000", "C 0.000 1.027 -1.446", "C 0.000 1.027 1.446", "Si 1.520 -2.141 -1.504", "Si 1.520 -2.141 1.504", "Si -1.520 -2.141 -1.504", "Si -1.520 -2.141 1.504", "Si 0.000 0.006 -3.028", "Si 0.000 0.006 3.028", "Si 1.512 2.148 -1.511", "Si 1.512 2.148 1.511", "Si -1.512 2.148 -1.511", "Si -1.512 2.148 1.511", "Si 3.032 -0.004 0.000", "Si -3.032 -0.004 0.000"]}, "notes_on_the_results": {"doubts": ["The two farthest sites differ by 0.039 eV, or 6% of the largest energy near the fault, so the reference is that uncertain."]}, "run_times": ["r²SCAN relaxation of the perfect crystal, in the DFT code (2 atoms): 8 s on 8 vCPUs (AMD EPYC).", "a search of a boundary's structures on the learned potential PET-MAD (44 atoms): 53 s on 16 vCPUs (Intel Xeon).", "r²SCAN relaxation of a fault, with single points of it and of the perfect crystal, in the DFT code (44 atoms): 201 s on 16 vCPUs (AMD EPYC).", "a search of a guest's sites and forms on the learned potential PET-MAD (352 atoms): 147 s on 16 vCPUs (Intel Xeon).", "r²SCAN runs of the wide cell without a guest, in the DFT code, 2 runs (352 atoms): 27 to 88 s each on 16 vCPUs (AMD EPYC, Intel Xeon).", "r²SCAN relaxation and single point of a guest at one site, in the DFT code, 6 runs (352 atoms): 304 to 792 s each on 16 vCPUs (AMD EPYC, Intel Xeon).", "HSE06 single points on r²SCAN's structures, in the DFT code (352 atoms): 52 s on one H100.", "PBEsol search for the perfect crystal's volume, in the DFT code (2 atoms): 3 s on 8 vCPUs (AMD EPYC).", "PBEsol single points on r²SCAN's structures, in the DFT code, 3 runs (352 atoms): 173 to 500 s each on 16 vCPUs (AMD EPYC, AMD EPYC 9755, Intel Xeon 6975P-C)."]}